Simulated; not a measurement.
{"formula": "Ba3LaPt2O9", "space_group": "C2/c", "property": "plasma frequency and Fermi velocity", "method": {"name": "r²SCAN", "program": "The DFT code and BoltzTraP2 26.3.1", "known_error": "In our tests on 28 metals, its plasma frequencies missed the measured ones by 13% in the median and were mostly too high, most of all in the magnets Fe and FeSn, at 1.7 and 2.6 times the measured."}, "notes": ["BoltzTraP2 interpolated the bands from 2414 irreducible k-points. The sums over the Fermi surface are at 300 K, without spin–orbit coupling. The plasma frequency is Drude's, unscreened. All electrons are taken to have one mean free path λ, which isn't calculated. Correlations that make electrons heavier are left out.", "These are the figures of the magnetic order that is given, and can change much with that order.", "The remaining notes are on the crystal's structure and ground state.", "Without a U, r²SCAN can turn an insulating oxide or halide with moments into a metal.", "r²SCAN can give a metal moments that are too large, or that the real one lacks, and can choose the wrong order."], "caution": "The crystal's structure or ground state is in some doubt; see the notes after the results.", "values": {"plasma_frequency_eV": 0.54, "rms_fermi_velocity_1e5_m_per_s": 0.72, "resistivity_times_mean_free_path_1e-16_ohm_m2": 137, "lowest_plasma_frequency_eV": 0.4, "highest_plasma_frequency_eV": 0.68, "resistivity_times_mean_free_path_along_best_axis_1e-16_ohm_m2": 93.8, "resistivity_times_mean_free_path_along_worst_axis_1e-16_ohm_m2": 210, "spin_polarisation_of_current_percent": -95}, "structure": {"cell": {"a": 5.999, "b": 10.293, "c": 15.336, "beta": 93.41}, "sites": [["Ba", "4e", 0, 0.0101, 0.25], ["Ba", "8f", 0.0137, 0.3343, 0.5957], ["La", "4a", 0, 0, 0], ["Pt", "8f", 0.0266, 0.3357, 0.1618], ["O", "4e", 0, 0.4858, 0.25], ["O", "8f", 0.0496, 0.177, 0.0919], ["O", "8f", 0.1802, 0.4091, 0.4299], ["O", "8f", 0.2183, 0.2634, 0.2656], ["O", "8f", 0.2176, 0.0895, 0.8948]], "relaxed_in": "r²SCAN", "starting_structure": "a guess, made by putting other elements into another crystal's structure, and relaxing or resizing it with learned potentials"}, "ground_state": {"method": "r²SCAN", "program": "dft", "energy_above_hull_meV_per_atom": 1, "magnetic_order": "ferromagnetic", "kind_of_order_is_decided_in_this_method": false}, "notes_on_the_results": {"notes": ["The plasma frequency is 0.68 eV at 11° from c, 0.49 at 11° from the normal to the bc plane and 0.40 along b, with a root mean square of 0.54.", "The resistivity times λ is 93.8 × 10⁻¹⁶ Ω m² at 7° from c, 153 at 7° from the normal to the bc plane and 210 along b, with a harmonic mean of 137.", "The mean plasma frequency is 0.09 eV for the majority spin and 0.53 eV for the minority spin, which add in squares. In these sums the two spins have 0.01 and 0.32 states per eV and atom, with root-mean-square velocities of 0.55 and 0.73 × 10⁵ m/s. With one relaxation time, the current's spin polarisation is 95%, in favour of the minority spin.", "The remaining notes are on the crystal's structure and ground state.", "The magnetic order is undecided, since a rougher run with opposed spins, which are slight within the atomic spheres, ended near or below parallel spins and wasn't followed up.", "The ground state's Fermi level lies about 0.2 eV below a gap of about 2.5 eV, with 2 holes between them for every 30 atoms.", "Spin–orbit coupling takes the ground state's largest spin moment from 0.17 to 0.11 μB."]}, "run_times": {"this_property": ["r²SCAN single point with band energies, 16 runs (30 atoms, 243 k-points, spin-polarised): from 82 s (bands at 44 k-points) to 5.5 min (bands at 403 k-points) on 16 vCPUs (AMD EPYC), summing to 48 min.", "BoltzTraP2, band interpolation and Boltzmann transport, 5 runs (30 atoms): from 5 s (17 bands, 44 irreducible k-points) to 28 s (18 bands, 2,414 irreducible k-points) on 4 vCPUs, summing to 56 s.", "Together these used 13 vCPU-hours."]}}